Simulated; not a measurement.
{"material": "amorphous Ge₁₃Sb₅Te₇₁.₃Se₁₀.₇", "family": "chalcogenide glasses", "design": {"Ge": 13, "As": 0, "Sb": 5, "Si": 0, "Ga": 0, "chalcogens": {"Te": 87, "Se": 13}}, "nominal_atomic_percent": {"Ge": 13, "Sb": 5, "Te": 71.34, "Se": 10.66}, "method": "One small cell of this glass, which a learned potential quenched from the melt. r²SCAN-D3 in the DFT code relaxed the atoms without spin, in a cell whose volume the potential had set, and HSE06 was run on the result. A gap lies between a cell's highest filled and lowest empty levels at Γ. The gap without tail states leaves about four orbitals per hundred atoms out of each band. The formation energy is from the elements' crystals, with no correction. The quench is many orders of magnitude faster than any real melt's, and the glass has no hydrogen or pores, so a deposited film may be denser or lighter. This composition may crystallise or unmix when it is really melted. In tests r²SCAN-D3 lowered the potential's resting cells by 20 to 75 meV/atom, so the potential's structures are approximate.", "check_against_measurements": "None of these values has been checked against measurements.", "atoms_in_the_cell": {"Ge": 10, "Sb": 4, "Se": 9, "Te": 57}, "shows_crystalline_order": false, "formation_energy_ev_per_atom": 0.037, "r2scan_gap_ev": 0.47, "r2scan_gap_without_tail_states_ev": 0.873, "hse06_gap_ev": 0.745, "hse06_gap_without_tail_states_ev": 1.211, "relaxation": {"converged": true, "steps": 33, "energy_change_ev": -3.12, "largest_force_left_ev_per_angstrom": 0.035}, "structure_from_the_learned_potential": {"cubic_cell_side_angstrom": 14.138, "positions_angstrom": {"Ge": [[5.645, 6.138, 7.34], [8.687, 7.043, 5.039], [1.344, 9.578, 0.788], [1.682, 6.313, 5.837], [2.194, 6.083, 9.08], [4.781, 2.521, 3.239], [0.882, 12.532, 1.885], [0.328, 12.085, 12.174], [11.175, 1.534, 13.492], [1.258, 3.344, 3.751]], "Sb": [[11.81, 0.383, 9.941], [13.486, 13.401, 6.423], [6.819, 6.321, 12.017], [9.31, 6.152, 8.48]], "Se": [[0.734, 7.418, 7.757], [13.44, 10.576, 1.462], [1.119, 13.62, 13.765], [14.064, 4.993, 4.836], [3.322, 4.397, 3.136], [2.896, 11.077, 1.732], [8.565, 8.015, 11.024], [12.825, 1.938, 11.848], [3.768, 7.314, 10.379]], "Te": [[4.416, 1.548, 8.972], [6.074, 12.136, 1.902], [3.439, 4.636, 7.171], [9.076, 9.131, 6.591], [8.685, 1.522, 12.587], [12.25, 13.547, 3.869], [4.673, 0.493, 13.955], [3.185, 2.231, 12.325], [0.903, 13.173, 9.83], [11.805, 8.425, 6.913], [9.93, 4.941, 5.961], [5.815, 0.661, 6.716], [6.497, 12.022, 8.649], [8.903, 5.013, 13.527], [8.117, 13.84, 2.751], [9.216, 7.818, 2.549], [8.094, 12.555, 5.227], [1.235, 5.861, 13.227], [7.563, 11.742, 12.866], [0.869, 11.107, 5.561], [12.662, 9.081, 4.249], [1.464, 9.72, 12.322], [7.68, 5.155, 1.84], [11.747, 3.434, 1.122], [7.035, 4.542, 8.927], [10.696, 1.697, 4.07], [2.762, 8.157, 4.318], [5.296, 10.235, 12.381], [11.792, 6.859, 2.75], [12.258, 2.164, 7.643], [5.771, 8.079, 14.038], [0.917, 4.351, 10.563], [9.76, 8.881, 13.16], [2.507, 10.997, 9.2], [11.095, 12.229, 7.705], [1.878, 1.327, 5.375], [12.188, 10.207, 9.342], [12.159, 7.414, 13.264], [10.97, 4.733, 10.298], [6.433, 2.925, 5.239], [1.703, 7.228, 1.846], [5.111, 13.514, 10.572], [9.159, 1.53, 9.873], [3.728, 4.645, 13.524], [11.805, 11.911, 12.122], [6.239, 2.527, 1.053], [6.149, 6.544, 4.803], [9.593, 1.061, 6.564], [6.203, 10.698, 4.289], [5.03, 8.42, 8.44], [11.336, 13.297, 0.417], [0.176, 2.462, 1.514], [3.528, 0.221, 3.4], [12.51, 7.063, 10.555], [8.707, 11.702, 10.29], [0.861, 2.602, 8.238], [3.3, 11.947, 6.714]]}}, "structure_relaxed_by_dft": {"cubic_cell_side_angstrom": 14.138, "positions_angstrom": {"Ge": [[5.476, 6.276, 7.297], [8.608, 6.986, 4.929], [1.446, 9.543, 0.745], [1.599, 6.552, 5.645], [2.039, 6.153, 8.961], [4.793, 2.438, 3.276], [1.006, 12.311, 2.483], [0.519, 12.26, 12.298], [11.322, 1.536, 13.884], [1.19, 3.428, 3.643]], "Sb": [[12.003, 0.593, 10.17], [13.502, 13.557, 6.685], [6.541, 6.224, 12.285], [9.192, 6.199, 8.493]], "Se": [[0.704, 7.61, 7.597], [13.593, 10.509, 1.565], [0.978, 13.76, 0.023], [14.055, 5.023, 4.895], [3.338, 4.355, 3.129], [3.015, 10.93, 1.867], [8.226, 7.962, 11.232], [12.617, 2.414, 12.124], [3.599, 7.341, 10.346]], "Te": [[4.768, 1.45, 8.63], [6.046, 12.833, 1.711], [3.272, 4.825, 6.998], [8.862, 9.21, 6.344], [8.938, 0.769, 13.09], [12.104, 13.606, 4.254], [3.573, 13.987, 13.42], [2.895, 1.886, 11.655], [1.382, 13.444, 10.091], [11.551, 8.62, 6.748], [9.968, 5.031, 5.976], [6.408, 0.573, 6.471], [6.777, 12.062, 8.605], [8.707, 4.78, 13.343], [8.248, 0.15, 2.804], [9.116, 7.511, 2.385], [9.017, 11.842, 4.123], [1.8, 6.055, 12.78], [7.361, 11.666, 12.699], [0.642, 11.196, 5.554], [12.49, 9.063, 4.189], [1.488, 9.799, 12.267], [7.731, 4.526, 1.773], [11.592, 3.427, 1.624], [6.864, 4.63, 8.782], [10.478, 1.679, 4.515], [2.486, 8.396, 4.109], [5.198, 9.907, 12.911], [11.788, 6.867, 2.645], [12.196, 2.34, 7.767], [5.892, 7.816, 0.404], [0.868, 4.297, 10.352], [9.709, 8.965, 13.027], [2.781, 11.136, 9.168], [11.238, 12.38, 8.091], [1.73, 1.375, 5.171], [12.62, 10.582, 9.704], [12.021, 7.372, 13.144], [10.641, 4.627, 10.296], [6.356, 3.127, 5.272], [1.762, 7.076, 1.519], [5.678, 13.736, 10.542], [9.235, 1.321, 10.356], [3.624, 4.018, 13.463], [12.046, 12.034, 12.158], [6.114, 2.284, 1.037], [6.034, 6.621, 4.753], [9.339, 0.913, 7.049], [6.461, 10.835, 3.605], [4.949, 8.537, 8.428], [12.172, 13.464, 0.712], [0.196, 3.247, 1.235], [3.558, 0.149, 3.402], [12.223, 6.957, 10.462], [8.83, 11.288, 10.259], [0.834, 2.455, 8.233], [3.071, 12.041, 6.64]]}}, "run_times": ["a learned potential's quench at 0.5 K/ps in LAMMPS, 4 melts to a run, 4 runs (399 to 401 atoms): 6,303 to 6,339 s each on 4 vCPUs (AMD EPYC).", "a learned potential's quench of 6 small cells in LAMMPS (80 atoms): 206 s on 4 vCPUs (AMD EPYC).", "r²SCAN-D3 relaxation, 6 runs (78 to 80 atoms): 388 to 536 s each on 16 vCPUs (AMD EPYC, Intel Xeon).", "r²SCAN-D3 single point, 6 runs (78 to 80 atoms): 12 to 18 s each on 16 vCPUs (AMD EPYC, Intel Xeon).", "HSE06 single point, 6 runs (78 to 80 atoms): 37 to 59 s each on 16 vCPUs (AMD EPYC, Intel Xeon)."]}